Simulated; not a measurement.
{"subject": "Segregation of B to the Σ9 (221)[1-10] symmetric tilt boundary of W (bcc)", "series": ["Guests at the Σ9 (221)[1-10] symmetric tilt boundary of W (bcc), in which the guest changes", "B at the grain boundaries of W (bcc), in which the boundary changes", "B at the Σ9 (221)[1-10] symmetric tilt boundary of bcc metals, in which the host changes"], "method": "Plane-wave PAW r²SCAN, at a cutoff of 330 eV, with no spin–orbit coupling, zero-point energy or entropy. The periodic cell has 148 sites and one guest for every 0.90 nm² of the boundary, 7.1 Å from its images. Its size is fixed, and its second boundary, whose atoms are held, is 13.3 Å away. The learned potential PET-MAD proposed forms at the boundary from 130 starts. r²SCAN relaxed 10 of those forms, mostly the likeliest to be lowest. The perfect crystal, in a cell of 128 sites, was searched likewise. The starts had the guest both on sites and in holes, and an atom that it replaces goes to the perfect crystal. A guest beside a vacancy wasn't tried, and a large one may lie lower there. Relaxations ran to 0.015 eV/Å, looser than the program's default, on 4 k-points with a Gaussian smearing of 0.25 eV. Each energy is a single point on 23 k-points, at a smearing of 0.15 eV, with a search for lower electronic states, extrapolated to no smearing. In those the program solves a few k-points and interpolates to the rest, which isn't its default, and the search's trials take a coarser mesh. The other cells' meshes are about as dense. The other methods are such single points on r²SCAN's lowest structures, scaled to their own volume of W: PBEsol (330 eV, lengths × 0.9952) and RPBE (330 eV, lengths × 1.0091). Neighbours are an element's atoms up to 1.25 times as far as its nearest. A segregation energy is a form's energy less that of the guest's lowest form in the perfect crystal, so a negative one means that the boundary binds it. Whether the guest would dissolve or precipitate isn't tested.", "known_errors": "In our tests on 14 cases in metals, twice the area moved the lowest segregation energy by 0.04 eV on average (6% of the mean size, and at most 0.20 eV), and the change in the work of separation by 0.05 eV on average (5% of the mean size, and at most 0.39 eV). Harder searches on other potentials found a form over 0.05 eV lower, in the bulk or at the boundary, in none of 40 random cases, and on the faces in 1 of 40.", "lab_check": "This sort missed its lab check, of segregation energies in metals. Differences between guests' enthalpies in one metal were off by 0.43 eV, or 139% of their measured size. The median of three of our higher-energy boundaries stood for a polycrystal. Ours is the lowest site's energy at 0 K, while a measurement is made hot, and averages over many sites.", "clean_boundary": {"method": "r²SCAN", "crystal": "bcc", "sigma": 9, "disorientation_deg": 38.94, "energy_J_m2": 2.921, "excess_volume_A": 0.24, "work_of_separation_J_m2": 4.91, "roomiest_hole_radius_A": 2.18, "roomiest_hole_radius_in_the_bulk_A": 1.77, "repeat_in_coincidence_cells": 3, "found_by": "A search of 2,034 trials on interatomic potentials, ranked by the learned PET-MAD, varied the grains' slide, the boundary's number of atoms and its repeat, at the crystal's composition. r²SCAN relaxed the lowest candidates, and this is the lowest of those that ended soundly, or the simplest that ties with it. Another form lies within 3% of its energy."}, "in_the_perfect_crystal": [{"form": "interstitial", "r²SCAN": {"nearest_site_of_the_clean_cell_A": 1.58, "guest_to_neighbours_A": {"W": [1.97, 1.97, 2.21, 2.21, 2.21, 2.21]}, "guest_Voronoi_volume_A3": 9.6, "largest_move_of_the_host_A": 0.38, "guest_Bader_charge_e": -1.28}}, {"form": "in place of W", "r²SCAN": {"site_without_the_guest": {"neighbours": "14 W at a mean 2.92 Å", "Voronoi_volume_A3": 15.9}, "guest_off_that_site_A": 0.76, "guest_to_neighbours_A": {"W": [2.35, 2.35, 2.36, 2.36, 2.44]}, "guest_Voronoi_volume_A3": 14.9, "largest_move_of_the_host_A": 0.03, "guest_Bader_charge_e": -0.77, "above_the_lowest_eV": 0.6}}], "at_the_boundary": [{"form": "in place of W, 2.0 Å from the plane", "such_places_per_nm2": 1.11, "r²SCAN": {"site_without_the_guest": {"neighbours": "10 W at a mean 2.80 Å", "Voronoi_volume_A3": 16.1}, "guest_off_that_site_A": 0.49, "guest_to_neighbours_A": {"W": [2.27, 2.34, 2.35, 2.49, 2.49, 2.5, 2.57, 2.79, 2.8]}, "guest_Voronoi_volume_A3": 12.0, "largest_move_of_the_host_A": 0.77, "guest_Bader_charge_e": -1.03, "segregation_energy_eV": -3.47}}, {"form": "interstitial, 0.2 Å from the plane", "such_places_per_nm2": 1.11, "r²SCAN": {"nearest_site_of_the_clean_cell_A": 1.9, "guest_to_neighbours_A": {"W": [2.21, 2.24, 2.28, 2.33, 2.4, 2.44, 2.6]}, "guest_Voronoi_volume_A3": 12.2, "largest_move_of_the_host_A": 0.36, "guest_Bader_charge_e": -1.04, "segregation_energy_eV": -3.42}}, {"form": "interstitial, 0.9 Å from the plane", "such_places_per_nm2": 1.11, "r²SCAN": {"nearest_site_of_the_clean_cell_A": 1.69, "guest_to_neighbours_A": {"W": [2.14, 2.17, 2.23, 2.28, 2.4, 2.46, 2.52]}, "guest_Voronoi_volume_A3": 10.9, "largest_move_of_the_host_A": 0.99, "guest_Bader_charge_e": -1.13, "segregation_energy_eV": -3.35}}, {"form": "in place of W, 2.0 Å from the plane", "such_places_per_nm2": 1.11, "r²SCAN": {"site_without_the_guest": {"neighbours": "10 W at a mean 2.78 Å", "Voronoi_volume_A3": 16.0}, "guest_off_that_site_A": 0.47, "guest_to_neighbours_A": {"W": [2.28, 2.32, 2.36, 2.46, 2.47, 2.54, 2.65, 2.71]}, "guest_Voronoi_volume_A3": 12.1, "largest_move_of_the_host_A": 0.94, "guest_Bader_charge_e": -1.01, "segregation_energy_eV": -3.29}}, {"form": "interstitial, 2.1 Å from the plane", "such_places_per_nm2": 1.11, "r²SCAN": {"nearest_site_of_the_clean_cell_A": 1.18, "guest_to_neighbours_A": {"W": [2.21, 2.21, 2.23, 2.27, 2.28, 2.33, 2.38]}, "guest_Voronoi_volume_A3": 10.8, "largest_move_of_the_host_A": 1.19, "guest_Bader_charge_e": -1.14, "segregation_energy_eV": -3.29}}, {"form": "interstitial, 1.0 Å from the plane", "such_places_per_nm2": 1.11, "r²SCAN": {"nearest_site_of_the_clean_cell_A": 1.73, "guest_to_neighbours_A": {"W": [2.17, 2.21, 2.22, 2.26, 2.27, 2.36, 2.41]}, "guest_Voronoi_volume_A3": 10.9, "largest_move_of_the_host_A": 0.67, "guest_Bader_charge_e": -1.15, "segregation_energy_eV": -3.16}}], "lowest_form": {"segregation_energy_eV": {"r²SCAN": -3.47, "PBEsol": -3.55, "RPBE": -3.22}, "agreement": "The methods agree on the sign. In r²SCAN, PBEsol and RPBE the boundary binds the guest. They span 0.33 eV, or 9% of the largest."}, "cohesion": {"method": "The cell is parted at the weakest cut that was found for the clean boundary (others may be as weak) by 13 Å of vacuum, with a dipole correction, and relaxed. The change in the work of separation is the guest's energy on the faces less that in its lowest form at the boundary (Rice and Wang's measure), so a positive one strengthens it and a negative one embrittles it. This is ideal brittle parting, with no plasticity, and it matters only as far as the guest gathers there. r²SCAN relaxed 5 of the potential's forms on the faces.", "lab_check": "This sort passed its lab check, of the sign of a guest's effect on cohesion in metals. Most of those measurements are loose, and the size of the change is unchecked.", "with_the_guest_in_its_lowest_form_on_or_just_under_either_face": {"form": "added, 0.4 Å beneath the outermost plane of a face, though open to the vacuum, near a site of W, whose atom it has pushed out", "r²SCAN": {"site_without_the_guest": {"neighbours": "7 W at a mean 2.80 Å"}, "guest_off_that_site_A": 0.76, "guest_to_neighbours_A": {"W": [2.21, 2.26, 2.29, 2.32, 2.38]}, "largest_move_of_the_host_but_for_the_pushed_atom_A": 0.16, "guest_Bader_charge_e": -0.94, "change_in_work_function_eV": -0.05, "segregation_energy_eV": -2.86}, "change_in_work_of_separation_eV_per_guest": {"r²SCAN": 0.61, "PBEsol": 0.82, "RPBE": 0.68}, "at_this_coverage": {"r²SCAN": {"J_m2": 0.11, "percent_of_the_clean_work": 2.2}}, "agreement": "The methods agree on the sign. In r²SCAN, PBEsol and RPBE it raises the work of separation of the boundary. They span 0.21 eV, or 26% of the largest."}, "with_the_guest_left_where_that_cut_finds_it": {"form": "in place of W, 1.4 Å beneath the outermost plane of a face, though open to the vacuum", "r²SCAN": {"site_without_the_guest": {"neighbours": "10 W at a mean 2.85 Å"}, "guest_off_that_site_A": 0.74, "guest_to_neighbours_A": {"W": [2.24, 2.26, 2.31, 2.39, 2.42]}, "largest_move_of_the_host_A": 0.09, "guest_Bader_charge_e": -0.87, "change_in_work_function_eV": -0.07, "segregation_energy_eV": -1.44}, "change_in_work_of_separation_eV_per_guest": {"r²SCAN": 2.03, "PBEsol": 2.14, "RPBE": 1.94}, "at_this_coverage": {"r²SCAN": {"J_m2": 0.36, "percent_of_the_clean_work": 7.3}}, "agreement": "The methods agree on the sign. In r²SCAN, PBEsol and RPBE it raises the work of this parting, which isn't the easiest. They span 0.20 eV, or 9% of the largest."}}, "structure": {"about": "The lowest form at the boundary, relaxed in r²SCAN, in Å, from the guest outwards. The boundary is normal to z.", "cell": [[11.204, -6.722, 0.0], [2.241, 6.722, 0.0], [0.0, 0.0, 26.535]], "atoms": "B 0.00 0.00 0.00; W -0.03 0.68 -2.16; W 0.16 0.98 2.12; W -1.63 -1.11 1.28; W -0.03 -2.30 -0.95; W 2.10 1.34 -0.08; W 1.72 -1.26 1.29; W -2.12 1.45 0.00; W 2.17 -0.87 -1.52; W -2.19 -0.81 -1.55; W 0.00 2.96 -0.47; W -0.30 -3.32 1.68; W 2.92 1.18 2.45; W -0.02 -1.59 -3.67; W 2.21 2.16 -2.62; W -2.25 2.17 -2.61; W -0.25 -1.60 3.76; W -2.56 1.85 2.68; W -4.22 -0.15 0.57; W 4.30 -0.25 0.56; W 2.15 -3.86 -0.26; W 2.22 -0.09 -4.17; W -2.13 3.98 1.40; W 1.93 -0.23 4.34; W -2.26 -0.08 -4.21; W -0.26 3.56 3.22; W -0.01 3.66 -3.15; W 2.02 -3.11 3.15; W 2.21 -3.09 -3.06; W -2.44 -0.19 4.28; W 4.45 0.67 -2.02; W -4.47 0.69 -2.04; W -0.02 1.42 -4.76; W -0.24 1.34 4.83; W -2.24 4.43 -1.12; W 4.45 -2.38 -0.99; W -4.45 2.91 -0.29; W 4.40 -3.09 1.64; W 4.28 -1.36 3.56; W 4.45 -1.59 -3.60; W -5.40 1.23 2.41; W 2.02 2.81 5.24; W -0.01 -0.86 -6.31; W -2.26 2.90 -5.28; W -0.22 -0.91 6.42; W -0.02 -3.82 -5.26; W -2.43 2.85 5.34; W -4.50 3.64 -3.08; W 2.23 -2.33 -5.74; W 4.28 1.34 4.87; W -2.26 -2.34 -5.79; W -4.49 1.41 -4.69; W -4.56 3.64 3.19; W 2.05 -2.41 5.85; W -2.25 5.15 -3.66; W 3.24 -5.47 2.42; W -2.44 -2.39 5.89; W -2.42 5.16 3.75; W 4.47 -4.57 -2.55; W -4.64 1.35 4.92; W 4.48 -5.33 0.01; W -4.50 5.42 1.24; W 2.22 0.67 -6.81; W 2.03 0.61 6.93; W -2.25 0.67 -6.86; W -2.44 0.60 6.95; W 2.22 -5.31 -4.66; W -4.50 5.88 -1.51; W -0.03 2.15 -7.39; W 4.46 -0.85 -6.22; W 4.27 -0.91 6.38; W 4.29 -3.88 5.17; W -0.21 2.10 7.46; W -4.50 -0.86 -6.29; W 4.47 -3.83 -5.20; W 6.59 -0.21 4.35; W -4.67 -0.91 6.43; W -4.50 4.38 -5.73; W -0.21 -3.13 7.96; W 0.01 -3.09 -8.00; W -4.69 4.32 5.88; W -2.24 -1.60 -8.38; W 2.28 -1.60 -8.37; W -4.49 2.15 -7.34; W 2.23 -4.59 -7.27; W 2.04 -1.63 8.50; W 0.07 -0.06 -8.93; W 2.04 -4.62 7.45; W -4.49 6.63 -4.14; W -2.45 -1.64 8.53; W -0.21 -0.13 9.05; W -4.68 2.11 7.48; W -2.45 3.59 8.01; W -2.27 3.63 -8.08; W 4.28 -3.14 7.96; W 4.46 -3.10 -7.87; W 4.48 -0.02 -8.79; W 2.03 1.37 9.56; W 2.24 1.28 -9.54; W -2.28 1.11 -9.66; W 4.28 -0.14 9.02; W -4.56 -0.05 -8.90; W -2.45 1.36 9.60; W 4.48 -6.06 -6.77; W 4.28 -6.10 6.94; W -4.69 -0.14 9.07; W -0.01 2.89 -10.05; W -0.20 2.87 10.13; W -4.54 5.11 -8.30; W 2.27 -3.94 -9.85; W -0.20 -2.36 10.61; W -4.69 5.08 8.53; W -0.92 -1.46 -10.84; W 2.04 -3.87 10.08; W 2.04 -0.87 11.11; W 1.86 -1.80 -11.08; W -4.67 2.85 -10.03; W -2.45 -0.89 11.17; W -3.48 -1.51 -10.83; W -4.69 2.86 10.14; W 4.62 -1.79 -10.59; W 4.28 -2.38 10.63; W -0.20 0.66 11.69; W -2.45 4.34 10.66; W 4.28 -5.36 9.57; W 4.44 -5.45 -9.52; W -0.15 1.28 -12.11; W -2.43 2.86 -11.60; W -0.04 -3.84 -11.66; W 4.27 0.63 11.66; W 2.04 2.14 12.19; W -3.80 5.25 -10.82; W -4.69 0.63 11.72; W -2.45 2.14 12.25; W 4.27 1.31 -12.15; W -4.69 1.11 -12.03; W -2.39 -0.04 -12.76; W 2.06 -0.02 -12.83; W 4.22 -3.94 -11.80; W -0.15 -1.60 13.17; W 2.05 -3.12 12.75; W -0.19 3.63 12.92; W -4.70 5.82 11.17; W 4.28 -4.63 12.18; W 4.22 -1.63 13.25; W -4.71 3.59 12.90; W 6.41 -0.08 -12.75; W -2.47 5.09 13.26"}, "run_times": ["relaxations with the learned potential PET-MAD, which propose the guest's sites, 4 runs (128 to 148 atoms): 77 to 792 s each on 16 vCPUs (AMD EPYC).", "r²SCAN relaxation, 28 runs (128 to 149 atoms): 105 to 3,646 s each on 8 vCPUs (AMD EPYC, AMD EPYC 9755, Intel Xeon, Intel Xeon 6975P-C).", "r²SCAN single point, with a search for lower electronic states, in the DFT code, 3 runs (128 to 129 atoms): 31 to 38 s each on one H200.", "PBEsol stresses of the perfect crystal, for its lattice, in the DFT code (1 atoms): 4 s on 16 vCPUs (AMD EPYC).", "PBEsol single point, with a search for lower electronic states, in the DFT code, 2 runs (128 to 129 atoms): 14 to 17 s each on one H200.", "RPBE stresses of the perfect crystal, for its lattice, in the DFT code (1 atoms): 5 s on 16 vCPUs (AMD EPYC).", "RPBE single point, with a search for lower electronic states, in the DFT code, 2 runs (128 to 129 atoms): 12 to 17 s each on one H200.", "r²SCAN single point, with a search for lower electronic states, in the DFT code (148 atoms): 918 s on 16 vCPUs (AMD EPYC).", "r²SCAN single point, with a search for lower electronic states, in the DFT code, 10 runs (148 to 149 atoms): 34 to 96 s each on one H100.", "PBEsol single point, with a search for lower electronic states, in the DFT code, 5 runs (148 to 149 atoms): 27 to 31 s each on one H100.", "RPBE single point, with a search for lower electronic states, in the DFT code, 5 runs (148 to 149 atoms): 24 to 36 s each on one H100."]}